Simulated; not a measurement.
{"material": "P-62m Pt₂Ge(10-11) on P6₃/mmc InGaO₃(10-12)", "family": "metals on semiconductors and insulators", "design": {"substrate": "InGaO3", "film": "Pt2Ge", "fit": 1}, "method": "One abrupt interface between two stoichiometric slabs in vacuum, at 0 K, with the film strained to the substrate. Indices are on the axes of each space group's standard setting. Each crystal was relaxed beforehand in r²SCAN+rVV10 in VASP. The learned potential PET-MAD ranked its faces and endings, and with D3 chose the arrangement, and but for magnetic metals and some other magnets set the film's thinning and inner displacements and each slab's far face, which DFT holds as they are. r²SCAN+rVV10 in our DFT code (PAW, 480 eV, dipole correction) relaxed up to 6 Å on each side of the interface, and the same atoms of each slab alone, for up to three pairs of endings. The values are those of the pair with the highest work of separation less the cost of its two cuts, which is the potential's less what the bare slabs gain in DFT. Band edges are those of the unstrained bulk crystals in HSE06, plus any spin–orbit shift from r²SCAN in VASP, lined up by the atoms' potentials in each slab's middle, and followed to the interface along any field there.", "check_against_measurements": {"summary": "The barriers were compared with published measurements on 249 pairs, whatever face was measured and with a pair's two barriers related by its measured gap, and were 0.45 eV off for electrons and 0.53 for holes (root mean square), with the largest misses on wide gaps. Their differences between two substrates under one metal beat predicting none, though for electrons only narrowly without the gaps of over 5 eV, but those between two metals on one substrate didn't: they were 0.44 eV off against 0.38, though 70% of those measured at 0.2 eV or more had the right sign. The works were compared with those of 62 pairs, mostly from liquid drops on ceramics or glass and then raised by 28% (the median by which the solid metals' calculated surface energies exceed their liquids' measured surface tensions), and were 0.76 J/m² too high on average, most of all on nitrides, SiC and diamond, and their differences were worse than predicting none (1.04 against 0.54 J/m²). The dipole is unchecked. Where two metals' barriers were calculated to differ by 0.65 eV or more, the measured difference was typically a third of that, so a ranking of metals is the calculation's, and may not hold in real contacts. The 25 electron barriers that were calculated at 0.6 eV or less, with 1.5 eV or more for holes, were 0.5 eV too low on average. About a fifth of the library was added after this comparison: most of its magnets, ordered alloys and semimetals, every crystal of over 24 atoms, and those with Pr, Nd or a noble gas. Eleven electron barriers with those metals, seven of them Cr's, were then 0.77 eV off, or 0.43 without Cr on BN, which was 2.2 eV too low. Three more were stopped unfinished.", "properties": {"electron barrier": {"bar": "missed, with an error in a change of substrate of 0.63 eV, against a bar of 0.40 and 1.31 for predicting no change", "least_change_taken_as_resolved": "0.65 eV"}, "hole barrier": {"bar": "missed, with an error in a change of substrate of 0.80 eV, against a bar of 0.40 and 1.71 for predicting no change", "least_change_taken_as_resolved": "0.8 eV"}}, "failed": {"a barrier's change between two metals on one substrate": "an error of 0.44 eV, against a bar of 0.40 and 0.38 for predicting no change", "work of separation": "an error in a change of 1.04 J/m², against a bar of 0.45 and 0.54 for predicting no change"}}, "known_limit": "Against measurements of liquid metals on crystals with a gap, this method's works of separation did worse than predicting no change. They are those of ideal, clean faces, and can be many times the measured ones, above all on diamond, SiC and nitrides.", "warnings": ["Nothing tests how far the two crystals would react in time, or whether this interface could be grown. Other faces, endings or oxygen contents can give very different values."], "caution": "Some of these results are doubtful; see the notes after them.", "substrate": {"formula": "InGaO3", "space_group": "P6_3/mmc", "lattice_lengths_A": [3.322, 3.322, 12.027], "face": "(10-12)", "cells_in_the_ending": 1, "outer_planes_before_relaxing": "O₂, GaO at 0.9 Å, In₂ at 1.3 Å, GaO at 1.7 Å (the cut goes through a plane of O₄, and leaves it partly filled, with O₂)", "on_the_relaxed_bare_face": "each element's outermost atom lies at a depth of 0.0 Å for O, 0.9 Å for Ga and 1.0 Å for In", "hse06_gap_eV": 3.3, "r2scan_rvv10_gap_without_spin_orbit_coupling_eV": 2.19, "spin_orbit_coupling_included": true, "bare_ionisation_energy_eV": 9.22, "bare_electron_affinity_eV": 5.92}, "film": {"formula": "Pt2Ge", "space_group": "P-62m", "lattice_lengths_A": [6.712, 6.712, 3.548], "face": "(10-11)", "cells_in_the_ending": 1, "outer_planes_before_relaxing": "Pt, PtGe at 0.6 Å, PtGe at 1.1 Å, PtGe at 1.7 Å", "on_the_relaxed_bare_face": "each element's outermost atom lies at a depth of 0.0 Å for Pt and 0.4 Å for Ge", "note": "The lattice lengths are the unstrained crystal's, and the bare levels the strained film's.", "bare_work_function_eV": 4.98}, "fit": "2 cells of Pt₂Ge(10-11) on 2 of InGaO₃(10-12), with [1-210] along [1-210], in 88.6 Å² and 212 atoms; the film is strained by −1.0% and −2.1% in the plane and +2.7% along its normal", "values": {"electron_barrier_eV": 0.17, "hole_barrier_eV": 3.13, "work_of_separation_J_per_m2": 1.72, "shortest_distance_across_A": 1.77, "interface_dipole_eV": -1.1}, "standard_errors": {"electron_barrier_eV": 0.2, "hole_barrier_eV": 0.2, "interface_dipole_eV": 0.2}, "definitions": {"electron_barrier_eV": "The substrate's conduction edge less the Fermi level.", "hole_barrier_eV": "The Fermi level less the substrate's valence edge.", "work_of_separation_J_per_m2": "The energy to part the interface into two relaxed slabs, with the film still strained.", "shortest_distance_across_A": "The shortest distance between an atom of the substrate and one of the film.", "interface_dipole_eV": "How far joining raises the film's levels against the substrate's, from where a common vacuum level puts them.", "standard_errors": "Rough allowances for tied endings, a field in a slab, charge in r²SCAN's bands or a semimetal's gap on the k-mesh. They aren't statistical, and leave out the method's own error."}, "search": ["the learned potential PET-MAD, with D3's dispersion, relaxed 32 placings of 2 pairs of endings, and has a work of separation of 1.74 J/m² for this one", "InGaO₃ ends, before relaxing and in one cell of its face, in O₂, GaO at 0.9 Å, In₂ at 1.3 Å, GaO at 1.7 Å (the cut goes through a plane of O₄, and leaves it partly filled, with O₂)", "Pt₂Ge ends, before relaxing and in one cell of its face, in Pt, PtGe at 0.6 Å, PtGe at 1.1 Å, PtGe at 1.7 Å"], "other_endings": ["in the same DFT with Pt₂Ge ending in Pt, Pt at 0.4 Å, PtGe at 0.9 Å, PtGe at 1.5 Å, which ranks 0.55 J/m² behind: electron barrier 0.18 eV, hole barrier 3.12 eV, dipole −1.00 eV and work of separation 1.20 J/m², with a bare work function of 5.10 eV for Pt₂Ge and Ge–O nearest across (its joined cell's furthest atom, of Ge, moved 1.23 Å; less sure, for charge in r²SCAN's own bands, states deep in a bare slab's gap, a rearranged joined cell, a rearranged bare slab and a slab that may have changed form)"], "bonding": "shortest distance across 1.77 Å (Ge–O, the film's atom first); contacts within 1.17 times their covalent radii and 0.7 Å of both atoms' shortest: Ge–O 2.3 per nm² at 1.77–1.93 Å, Pt–O 3.4 per nm² at 2.09–2.24 Å, Pt–In 3.4 per nm² at 2.59–2.93 Å, Pt–Ga 1.1 per nm² at 2.84 Å", "structure": {"cell_A": [[6.643, 0.0, 0.0], [0.0, 13.332, 0.0], [0.0, 0.0, 44.8]], "symbols": "O O Ga O In In O Ga O O O O Ga O In In O Ga O O O O Ga O In In O Ga O O O O Ga O In In O Ga O O O O Ga O In In O Ga O O O O Ga O In In O Ga O O O O Ga O In In O Ga O O O O Ga O In In O Ga O O O O Ga O In In O Ga O O O O Ga O In In O Ga O O O O Ga O In In O Ga O O O O Ga O In In O Ga O O O O Ga O In In O Ga O O O O Ga O In In O Ga O O Pt Pt Pt Ge Pt Ge Ge Pt Pt Pt Pt Pt Ge Pt Ge Ge Pt Pt Pt Pt Pt Ge Pt Ge Ge Pt Pt Pt Pt Pt Ge Pt Ge Ge Pt Pt Pt Pt Pt Ge Pt Ge Ge Pt Pt Pt Pt Pt Ge Pt Ge Ge Pt Pt Pt Pt Pt Ge Pt Ge Ge Pt Pt Pt Pt Pt Ge Pt Ge Ge Pt Pt", "substrate_atoms": 140, "positions_from_the_learned_potential_A": [[1.64, 6.36, 7.08], [1.66, 2.35, 7.37], [0.0, 2.12, 8.03], [6.64, 10.96, 7.86], [6.63, 5.93, 8.13], [1.66, 12.19, 8.51], [6.64, 0.28, 8.68], [0.0, 9.48, 8.98], [6.64, 7.76, 9.55], [0.0, 3.12, 9.67], [1.66, 10.02, 9.73], [1.67, 5.36, 9.65], [1.66, 3.62, 10.47], [1.66, 12.45, 10.66], [1.66, 7.05, 10.92], [0.0, 0.51, 10.95], [1.66, 1.82, 11.36], [1.66, 10.68, 11.51], [1.66, 8.87, 12.21], [1.66, 4.42, 12.25], [0.0, 11.05, 12.31], [3.32, 6.61, 12.24], [3.32, 4.83, 13.12], [0.0, 0.34, 13.14], [0.0, 8.37, 13.55], [1.66, 1.7, 13.55], [3.32, 3.06, 13.96], [0.0, 11.91, 13.98], [0.0, 10.14, 14.82], [0.0, 5.65, 14.85], [1.66, 12.32, 14.85], [1.66, 7.83, 14.87], [1.66, 6.07, 15.71], [1.66, 1.58, 15.73], [1.66, 9.61, 16.14], [0.0, 2.94, 16.14], [1.66, 4.3, 16.55], [1.66, 13.15, 16.58], [1.66, 11.38, 17.42], [1.66, 6.9, 17.44], [0.0, 0.23, 17.44], [3.32, 9.07, 17.46], [3.32, 7.31, 18.31], [0.0, 2.82, 18.33], [0.0, 10.85, 18.74], [1.66, 4.18, 18.74], [3.32, 5.55, 19.15], [0.0, 1.06, 19.17], [0.0, 12.65, 19.98], [0.04, 8.12, 20.04], [1.66, 1.44, 20.11], [1.66, 10.33, 20.04], [1.7, 8.57, 20.88], [1.66, 4.06, 20.97], [1.65, 12.13, 21.29], [0.03, 5.49, 21.3], [1.68, 6.8, 21.8], [1.64, 2.24, 21.81], [1.61, 0.45, 22.79], [1.77, 9.36, 22.58], [0.0, 2.68, 22.65], [3.31, 11.57, 22.55], [3.43, 9.87, 23.48], [6.62, 5.55, 23.58], [0.02, 13.03, 24.04], [1.76, 6.89, 24.04], [3.38, 8.19, 24.41], [6.58, 3.8, 24.12], [1.56, 3.56, 24.97], [0.93, 11.04, 24.72], [4.96, 6.36, 7.08], [4.99, 2.35, 7.37], [3.32, 2.12, 8.03], [3.32, 10.96, 7.86], [3.31, 5.93, 8.13], [4.98, 12.19, 8.51], [3.32, 0.28, 8.68], [3.32, 9.48, 8.98], [3.32, 7.76, 9.55], [3.32, 3.12, 9.67], [4.98, 10.02, 9.73], [4.99, 5.36, 9.65], [4.98, 3.62, 10.47], [4.98, 12.45, 10.66], [4.98, 7.05, 10.92], [3.32, 0.51, 10.95], [4.98, 1.82, 11.36], [4.98, 10.68, 11.51], [4.98, 8.87, 12.21], [4.98, 4.42, 12.25], [3.32, 11.05, 12.31], [6.64, 6.61, 12.24], [6.64, 4.83, 13.12], [3.32, 0.34, 13.14], [3.32, 8.37, 13.55], [4.98, 1.7, 13.55], [6.64, 3.06, 13.96], [3.32, 11.91, 13.98], [3.32, 10.14, 14.82], [3.32, 5.65, 14.85], [4.98, 12.32, 14.85], [4.98, 7.83, 14.87], [4.98, 6.07, 15.71], [4.98, 1.58, 15.73], [4.98, 9.61, 16.14], [3.32, 2.94, 16.14], [4.98, 4.3, 16.55], [4.98, 13.15, 16.58], [4.98, 11.38, 17.42], [4.98, 6.9, 17.44], [3.32, 0.23, 17.44], [6.64, 9.07, 17.46], [6.64, 7.31, 18.31], [3.32, 2.82, 18.33], [3.32, 10.85, 18.74], [4.98, 4.18, 18.74], [6.64, 5.55, 19.15], [3.32, 1.06, 19.17], [3.3, 12.64, 19.99], [3.34, 8.14, 20.02], [4.98, 1.43, 20.11], [4.98, 10.35, 20.05], [5.01, 8.59, 20.84], [4.98, 4.06, 20.98], [4.96, 12.19, 21.26], [3.32, 5.46, 21.31], [4.99, 6.78, 21.65], [4.98, 2.26, 21.82], [5.03, 0.48, 22.75], [5.08, 9.26, 22.62], [3.29, 2.62, 22.68], [6.57, 11.53, 22.45], [0.15, 9.91, 23.41], [3.38, 5.44, 23.56], [3.38, 13.17, 24.01], [5.0, 7.07, 23.75], [0.06, 8.21, 24.34], [3.32, 3.7, 24.2], [5.0, 3.35, 24.89], [4.19, 10.98, 24.84], [0.13, 12.63, 37.49], [6.52, 9.79, 37.48], [0.86, 7.03, 36.83], [5.18, 7.62, 37.17], [2.39, 11.41, 37.03], [4.68, 11.43, 37.72], [1.82, 9.18, 36.04], [4.25, 9.66, 35.97], [3.09, 7.14, 35.11], [0.32, 10.98, 34.99], [6.05, 7.95, 34.73], [4.23, 12.18, 34.4], [1.87, 12.39, 33.78], [2.57, 9.8, 33.66], [5.15, 9.99, 33.51], [1.81, 7.29, 32.92], [4.25, 7.75, 32.63], [6.45, 11.79, 32.27], [0.4, 9.01, 31.92], [3.14, 12.89, 31.62], [4.24, 10.35, 31.14], [1.84, 10.69, 30.9], [2.68, 8.19, 30.2], [5.2, 8.15, 30.26], [5.27, 12.09, 29.8], [1.02, 12.57, 29.48], [6.63, 9.94, 29.21], [0.42, 7.1, 28.92], [3.16, 11.12, 28.28], [4.47, 8.69, 27.72], [2.01, 8.78, 27.77], [5.97, 13.16, 26.63], [5.13, 6.2, 27.08], [4.84, 10.89, 26.5], [0.64, 10.58, 26.72], [0.15, 7.79, 26.39], [3.45, 5.97, 37.49], [3.2, 3.12, 37.48], [4.19, 0.36, 36.83], [1.85, 0.95, 37.17], [5.71, 4.75, 37.03], [1.36, 4.76, 37.72], [5.15, 2.51, 36.04], [0.93, 3.0, 35.97], [6.41, 0.48, 35.11], [3.64, 4.31, 34.99], [2.73, 1.29, 34.73], [0.9, 5.52, 34.4], [5.2, 5.72, 33.78], [5.89, 3.14, 33.66], [1.83, 3.33, 33.51], [5.13, 0.62, 32.92], [0.93, 1.08, 32.63], [3.13, 5.12, 32.27], [3.72, 2.35, 31.92], [6.43, 6.25, 31.58], [0.87, 3.7, 31.16], [5.14, 3.97, 30.76], [5.98, 1.47, 30.28], [1.87, 1.46, 30.33], [1.95, 5.59, 30.01], [4.34, 5.91, 29.45], [3.07, 3.37, 29.26], [3.76, 0.46, 28.98], [6.52, 4.41, 28.33], [1.16, 1.89, 27.83], [5.36, 1.97, 27.83], [2.65, 6.4, 26.88], [1.76, 12.83, 27.07], [1.76, 4.1, 26.82], [4.16, 3.85, 26.88], [3.39, 1.03, 26.29]], "relaxed_positions_A": [[1.64, 6.36, 7.08], [1.66, 2.35, 7.37], [0.0, 2.12, 8.03], [6.64, 10.96, 7.86], [6.63, 5.93, 8.13], [1.66, 12.19, 8.51], [6.64, 0.28, 8.68], [0.0, 9.48, 8.98], [6.64, 7.76, 9.55], [0.0, 3.12, 9.67], [1.66, 10.02, 9.73], [1.67, 5.36, 9.65], [1.66, 3.62, 10.47], [1.66, 12.45, 10.66], [1.66, 7.05, 10.92], [0.0, 0.51, 10.95], [1.66, 1.82, 11.36], [1.66, 10.68, 11.51], [1.66, 8.87, 12.21], [1.66, 4.42, 12.25], [0.0, 11.05, 12.31], [3.32, 6.61, 12.24], [3.32, 4.83, 13.12], [0.0, 0.34, 13.14], [0.0, 8.37, 13.55], [1.66, 1.7, 13.55], [3.32, 3.06, 13.96], [0.0, 11.91, 13.98], [0.0, 10.14, 14.82], [0.0, 5.65, 14.85], [1.66, 12.32, 14.85], [1.66, 7.83, 14.87], [1.66, 6.07, 15.71], [1.66, 1.58, 15.73], [1.66, 9.61, 16.14], [0.0, 2.94, 16.14], [1.66, 4.3, 16.55], [1.66, 13.15, 16.58], [1.66, 11.38, 17.42], [1.66, 6.9, 17.44], [0.0, 0.23, 17.44], [3.32, 9.07, 17.46], [3.32, 7.31, 18.31], [0.0, 2.82, 18.33], [0.0, 10.85, 18.74], [1.66, 4.18, 18.74], [3.32, 5.55, 19.15], [0.0, 1.06, 19.17], [0.0, 12.65, 19.97], [0.03, 8.13, 20.02], [1.66, 1.45, 20.08], [1.66, 10.32, 20.02], [1.69, 8.56, 20.89], [1.66, 4.06, 20.96], [1.64, 12.1, 21.32], [0.02, 5.48, 21.32], [1.67, 6.8, 21.8], [1.63, 2.23, 21.8], [1.6, 0.45, 22.77], [1.77, 9.4, 22.55], [-0.0, 2.69, 22.61], [3.31, 11.58, 22.56], [3.43, 9.87, 23.48], [6.6, 5.53, 23.58], [0.02, 13.03, 24.06], [1.75, 6.84, 24.1], [3.36, 8.17, 24.35], [6.56, 3.77, 24.11], [1.55, 3.54, 24.94], [0.93, 11.03, 24.71], [4.96, 6.36, 7.08], [4.99, 2.35, 7.37], [3.32, 2.12, 8.03], [3.32, 10.96, 7.86], [3.31, 5.93, 8.13], [4.98, 12.19, 8.51], [3.32, 0.28, 8.68], [3.32, 9.48, 8.98], [3.32, 7.76, 9.55], [3.32, 3.12, 9.67], [4.98, 10.02, 9.73], [4.99, 5.36, 9.65], [4.98, 3.62, 10.47], [4.98, 12.45, 10.66], [4.98, 7.05, 10.92], [3.32, 0.51, 10.95], [4.98, 1.82, 11.36], [4.98, 10.68, 11.51], [4.98, 8.87, 12.21], [4.98, 4.42, 12.25], [3.32, 11.05, 12.31], [6.64, 6.61, 12.24], [6.64, 4.83, 13.12], [3.32, 0.34, 13.14], [3.32, 8.37, 13.55], [4.98, 1.7, 13.55], [6.64, 3.06, 13.96], [3.32, 11.91, 13.98], [3.32, 10.14, 14.82], [3.32, 5.65, 14.85], [4.98, 12.32, 14.85], [4.98, 7.83, 14.87], [4.98, 6.07, 15.71], [4.98, 1.58, 15.73], [4.98, 9.61, 16.14], [3.32, 2.94, 16.14], [4.98, 4.3, 16.55], [4.98, 13.15, 16.58], [4.98, 11.38, 17.42], [4.98, 6.9, 17.44], [3.32, 0.23, 17.44], [6.64, 9.07, 17.46], [6.64, 7.31, 18.31], [3.32, 2.82, 18.33], [3.32, 10.85, 18.74], [4.98, 4.18, 18.74], [6.64, 5.55, 19.15], [3.32, 1.06, 19.17], [3.29, 12.64, 19.99], [3.33, 8.14, 20.02], [4.98, 1.44, 20.08], [4.98, 10.34, 20.03], [5.01, 8.59, 20.84], [4.98, 4.06, 20.97], [4.96, 12.18, 21.26], [3.31, 5.46, 21.32], [4.99, 6.78, 21.65], [4.97, 2.26, 21.81], [5.03, 0.49, 22.72], [5.08, 9.28, 22.6], [3.28, 2.61, 22.64], [6.56, 11.54, 22.46], [0.15, 9.9, 23.42], [3.37, 5.42, 23.54], [3.38, 13.2, 24.0], [5.0, 7.05, 23.77], [0.06, 8.19, 24.31], [3.3, 3.68, 24.17], [4.97, 3.34, 24.85], [4.25, 10.92, 24.83], [0.21, 12.64, 37.49], [6.61, 9.8, 37.48], [0.95, 7.04, 36.83], [5.26, 7.63, 37.17], [2.48, 11.42, 37.03], [4.77, 11.43, 37.71], [1.91, 9.19, 36.04], [4.33, 9.67, 35.97], [3.18, 7.15, 35.11], [0.41, 10.98, 34.99], [6.14, 7.96, 34.72], [4.31, 12.19, 34.4], [1.96, 12.4, 33.78], [2.65, 9.81, 33.66], [5.24, 10.0, 33.51], [1.89, 7.29, 32.92], [4.33, 7.75, 32.63], [6.54, 11.79, 32.26], [0.49, 9.02, 31.91], [3.24, 12.88, 31.64], [4.32, 10.34, 31.13], [1.93, 10.63, 30.84], [2.74, 8.14, 30.24], [5.25, 8.12, 30.28], [5.35, 12.11, 29.85], [1.1, 12.55, 29.54], [6.57, 9.94, 29.2], [0.46, 7.09, 28.94], [3.12, 11.11, 28.25], [4.42, 8.65, 27.73], [1.98, 8.79, 27.79], [5.92, 13.19, 26.64], [5.07, 6.19, 27.05], [4.81, 10.88, 26.51], [0.6, 10.61, 26.73], [0.11, 7.81, 26.43], [3.53, 5.97, 37.49], [3.28, 3.13, 37.48], [4.27, 0.37, 36.83], [1.94, 0.96, 37.17], [5.8, 4.75, 37.03], [1.45, 4.77, 37.71], [5.23, 2.52, 36.04], [1.01, 3.0, 35.97], [6.5, 0.48, 35.11], [3.73, 4.32, 34.99], [2.81, 1.29, 34.72], [0.99, 5.52, 34.4], [5.28, 5.73, 33.78], [5.97, 3.14, 33.66], [1.92, 3.33, 33.51], [5.22, 0.63, 32.92], [1.01, 1.09, 32.63], [3.21, 5.13, 32.26], [3.81, 2.35, 31.91], [6.56, 6.25, 31.6], [0.97, 3.68, 31.13], [5.23, 3.98, 30.8], [6.04, 1.41, 30.32], [1.95, 1.44, 30.34], [2.01, 5.57, 29.99], [4.4, 5.88, 29.48], [3.19, 3.31, 29.28], [3.84, 0.42, 28.99], [6.52, 4.42, 28.29], [1.18, 1.87, 27.88], [5.39, 2.03, 27.88], [2.59, 6.36, 26.86], [1.73, 12.83, 27.06], [1.75, 4.06, 26.79], [4.14, 3.83, 26.87], [3.4, 1.02, 26.32]], "largest_force_eV_per_A": 0.055}, "notes_on_the_results": {"warnings": ["Alone, the slab of InGaO₃ has states deep in its gap, as a face that isn't fully reconstructed does. Its bare levels, the dipole and the work may therefore be far from a real surface's, and so may the line-up where the crystals hardly bond.", "The Fermi level has reached r²SCAN's own conduction band, whose carriers hold it back, so the barriers are less sure. The edges are read just behind the relaxed atoms.", "The joined cell has rearranged, moving an atom of O in InGaO₃ by 2.1 Å, and another search could end elsewhere.", "The crystals have begun to react or mix, and the values include that. These atoms have lost at least half of their shortest bonds to their own crystal, and are bonded to the other: 1 O of InGaO₃ (from In to Pt) and 1 O of InGaO₃ (from In to Ge).", "Alone, the slab of Pt₂Ge has rearranged, moving an atom of Ge by 1.2 Å. Its bare levels are that slab's, and the work is measured against it."]}, "run_times": ["structure search with the learned potential PET-MAD and D3 (212 atoms): 926 s on 16 vCPUs (AMD EPYC).", "r²SCAN+rVV10 potentials and edges of a bulk crystal in our DFT code (10 atoms): 6 s on 16 vCPUs (AMD EPYC).", "HSE06 band edges of a bulk crystal in our DFT code (10 atoms): 8 s on 16 vCPUs (AMD EPYC).", "r²SCAN+rVV10 relaxation of a slab in our DFT code, 5 runs (72 to 212 atoms): 288 to 1,885 s each on 16 vCPUs (Intel Xeon).", "r²SCAN+rVV10 single point of a slab in our DFT code, 2 runs (212 atoms): 508 to 781 s each on 60 vCPUs (AMD EPYC, Intel Xeon).", "r²SCAN+rVV10 single point of a slab in our DFT code, 3 runs (72 to 140 atoms): 206 to 351 s each on 16 vCPUs (Intel Xeon)."]}